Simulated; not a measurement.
{"material": "P4/mmm TiAlN₂(001) [rock salt (100)] on P-4m2 HgCdTe₂(001) [zincblende (100)]", "family": "metals on semiconductors and insulators", "design": {"substrate": "HgCdTe2", "film": "TiAlN2", "fit": 1}, "method": "One abrupt interface between two stoichiometric slabs in vacuum, at 0 K, with the film strained to the substrate. Indices are on the axes of each space group's standard setting. Each crystal was relaxed beforehand in r²SCAN+rVV10 in VASP. The learned potential PET-MAD ranked its faces and endings, and with D3 chose the arrangement, and but for magnetic metals and some other magnets set the film's thinning and inner displacements and each slab's far face, which DFT holds as they are. r²SCAN+rVV10 in our DFT code (PAW, 480 eV, dipole correction) relaxed up to 6 Å on each side of the interface, and the same atoms of each slab alone, for up to three pairs of endings. The values are those of the pair with the highest work of separation less the cost of its two cuts, which is the potential's less what the bare slabs gain in DFT. Band edges are those of the unstrained bulk crystals in HSE06, plus any spin–orbit shift from r²SCAN in VASP, lined up by the atoms' potentials in each slab's middle, and followed to the interface along any field there.", "check_against_measurements": {"summary": "The barriers were compared with published measurements on 249 pairs, whatever face was measured and with a pair's two barriers related by its measured gap, and were 0.45 eV off for electrons and 0.53 for holes (root mean square), with the largest misses on wide gaps. Their differences between two substrates under one metal beat predicting none, though for electrons only narrowly without the gaps of over 5 eV, but those between two metals on one substrate didn't: they were 0.44 eV off against 0.38, though 70% of those measured at 0.2 eV or more had the right sign. The works were compared with those of 62 pairs, mostly from liquid drops on ceramics or glass and then raised by 28% (the median by which the solid metals' calculated surface energies exceed their liquids' measured surface tensions), and were 0.76 J/m² too high on average, most of all on nitrides, SiC and diamond, and their differences were worse than predicting none (1.04 against 0.54 J/m²). The dipole is unchecked. Where two metals' barriers were calculated to differ by 0.65 eV or more, the measured difference was typically a third of that, so a ranking of metals is the calculation's, and may not hold in real contacts. The 25 electron barriers that were calculated at 0.6 eV or less, with 1.5 eV or more for holes, were 0.5 eV too low on average. About a fifth of the library was added after this comparison: most of its magnets, ordered alloys and semimetals, every crystal of over 24 atoms, and those with Pr, Nd or a noble gas. Eleven electron barriers with those metals, seven of them Cr's, were then 0.77 eV off, or 0.43 without Cr on BN, which was 2.2 eV too low. Three more were stopped unfinished.", "properties": {"electron barrier": {"bar": "missed, with an error in a change of substrate of 0.63 eV, against a bar of 0.40 and 1.31 for predicting no change", "least_change_taken_as_resolved": "0.65 eV"}, "hole barrier": {"bar": "missed, with an error in a change of substrate of 0.80 eV, against a bar of 0.40 and 1.71 for predicting no change", "least_change_taken_as_resolved": "0.8 eV"}}, "failed": {"a barrier's change between two metals on one substrate": "an error of 0.44 eV, against a bar of 0.40 and 0.38 for predicting no change", "work of separation": "an error in a change of 1.04 J/m², against a bar of 0.45 and 0.54 for predicting no change"}}, "warnings": ["Spin–orbit coupling may close or invert HgCdTe₂'s gap, which these edges don't allow for, so they may be out by a few tenths of an eV.", "Under this face, HgCdTe₂'s ordered cell has planes with unlike shares of Hg and Cd, where a random alloy's are alike. So its bare levels and the values belong to this ordering and ending, and needn't be the alloy's.", "Under this face, TiAlN₂'s ordered cell has planes with unlike shares of Al and Ti, where a random alloy's are alike. So its bare levels and the values belong to this ordering and ending, and needn't be the alloy's.", "HgCdTe₂ is a small ordered cell, which stands for a crystal whose mixed atoms are usually disordered. Its gap and band edges may differ from a random one's by a few tenths of an eV.", "TiAlN₂ is a small ordered cell, which stands for a crystal whose mixed atoms are usually disordered.", "Nothing tests how far the two crystals would react in time, or whether this interface could be grown. Other faces, endings or oxygen contents can give very different values."], "caution": "Some of these results are doubtful; see the notes after them.", "substrate": {"formula": "HgCdTe2", "space_group": "P-4m2", "lattice_lengths_A": [4.609, 4.609, 6.555], "face": "(001)", "cells_in_the_ending": 2, "outer_planes_before_relaxing": "Hg, Te₂ at 1.6 Å", "on_the_relaxed_bare_face": "each element's outermost atom lies at a depth of 0.0 Å for Hg, 0.1 Å for Te and 1.8 Å for Cd", "hse06_gap_eV": 0.43, "r2scan_rvv10_gap_without_spin_orbit_coupling_eV": 0.29, "spin_orbit_coupling_included": true, "bare_ionisation_energy_eV": 5.08, "bare_electron_affinity_eV": 4.64}, "film": {"formula": "TiAlN2", "space_group": "P4/mmm", "lattice_lengths_A": [2.923, 2.923, 4.207], "face": "(001)", "cells_in_the_ending": 1, "outer_planes_before_relaxing": "TiN, AlN at 2.1 Å", "on_the_relaxed_bare_face": "each element's outermost atom lies at a depth of 0.0 Å for N, 0.0 Å for Ti and 2.1 Å for Al", "note": "The lattice lengths are the unstrained crystal's, and the bare levels the strained film's.", "bare_work_function_eV": 1.64}, "fit": "5 cells of TiAlN₂(001) on 2 of HgCdTe₂(001), with [2-10] along [110], in 42.5 Å² and 92 atoms; the film is strained by −0.3% and −0.3% in the plane and +0.5% along its normal", "values": {"electron_barrier_eV": -0.38, "hole_barrier_eV": 0.81, "work_of_separation_J_per_m2": 1.1, "shortest_distance_across_A": 2.76, "interface_dipole_eV": -2.63}, "standard_errors": {"electron_barrier_eV": 0.38, "hole_barrier_eV": 0.38, "interface_dipole_eV": 0.38}, "definitions": {"electron_barrier_eV": "The substrate's conduction edge less the Fermi level.", "hole_barrier_eV": "The Fermi level less the substrate's valence edge.", "work_of_separation_J_per_m2": "The energy to part the interface into two relaxed slabs, with the film still strained.", "shortest_distance_across_A": "The shortest distance between an atom of the substrate and one of the film.", "interface_dipole_eV": "How far joining raises the film's levels against the substrate's, from where a common vacuum level puts them.", "standard_errors": "Rough allowances for tied endings, a field in a slab, charge in r²SCAN's bands or a semimetal's gap on the k-mesh. They aren't statistical, and leave out the method's own error."}, "search": ["the learned potential PET-MAD, with D3's dispersion, relaxed 32 placings of 2 pairs of endings, and has a work of separation of 1.05 J/m² for this one", "HgCdTe₂(001) is made neutral by a partly filled outer plane, and ends, before relaxing and in 2 cells of its face, in Hg, Te₂ at 1.6 Å", "TiAlN₂ ends, before relaxing and in one cell of its face, in TiN, AlN at 2.1 Å", "HgCdTe₂'s indices are on its ordered cell's axes, and its (001) is the (100) face of its parent zincblende", "TiAlN₂'s indices are on its ordered cell's axes, and its (001) is the (100) face of its parent rock salt"], "other_endings": ["in the same DFT with TiAlN₂ ending in AlN, TiN at 2.1 Å, which ranks 0.36 J/m² behind: electron barrier −0.25 eV, hole barrier 0.68 eV, dipole −1.84 eV and work of separation 0.74 J/m², with a bare work function of 2.56 eV for TiAlN₂ and Al–Hg nearest across (its joined cell's furthest atom, of Hg, moved 1.81 Å; less sure, for charge in r²SCAN's own bands, a negative barrier, a rearranged joined cell and a rearranged bare slab)"], "bonding": "shortest distance across 2.76 Å (Ti–Hg, the film's atom first); contacts within 1.17 times their covalent radii and 0.7 Å of both atoms' shortest: Ti–Hg 2.4 per nm² at 2.76 Å, Ti–Te 4.7 per nm² at 2.83–2.91 Å", "structure": {"cell_A": [[4.609, 4.609, 0.0], [-4.609, 4.609, 0.0], [0.0, 0.0, 50.4]], "symbols": "Hg Te Te Cd Cd Te Te Hg Hg Te Te Cd Cd Te Te Hg Hg Te Te Cd Cd Te Te Hg Hg Te Te Cd Cd Te Te Hg Al N Ti N Al N Ti N Al N Ti N Al N Ti N Al N Ti N Al N Ti N Al N Ti N Al N Ti N Al N Ti N Al N Ti N Al N Ti N Al N Ti N Al N Ti N Al N Ti N Al N Ti N", "substrate_atoms": 32, "positions_from_the_learned_potential_A": [[0.0, 0.0, 6.96], [0.0, 6.58, 7.06], [-0.0, 2.63, 7.07], [-2.3, 6.91, 8.76], [2.3, 6.9, 8.77], [2.32, 4.6, 10.4], [-2.32, 4.6, 10.4], [0.0, 0.0, 12.05], [0.0, 4.61, 12.05], [-0.0, 6.91, 13.69], [0.0, 2.3, 13.69], [-2.3, 6.91, 15.32], [2.3, 6.91, 15.32], [2.3, 4.61, 16.96], [-2.3, 4.61, 16.96], [0.0, 0.0, 18.6], [0.0, 4.61, 18.6], [-0.0, 6.91, 20.25], [0.0, 2.3, 20.25], [-2.3, 6.91, 21.88], [2.3, 6.91, 21.88], [2.3, 4.61, 23.51], [-2.3, 4.61, 23.51], [0.0, 0.0, 25.16], [0.0, 4.61, 25.16], [-0.08, 6.88, 26.84], [0.06, 2.34, 26.82], [2.25, 2.33, 28.59], [-2.29, 2.31, 28.3], [2.93, 4.7, 30.01], [-2.86, 4.47, 30.04], [0.0, 5.47, 30.21], [-0.56, 7.87, 43.36], [0.36, 6.03, 43.44], [0.36, 6.02, 41.28], [-0.56, 7.87, 41.28], [-0.56, 7.87, 39.19], [0.36, 6.02, 39.19], [0.36, 6.03, 37.11], [-0.56, 7.87, 37.12], [-0.55, 7.89, 35.01], [0.36, 6.03, 35.05], [0.36, 6.03, 32.98], [-0.56, 7.86, 33.01], [2.2, 6.95, 43.36], [3.12, 5.1, 43.44], [3.13, 5.1, 41.28], [2.2, 6.95, 41.28], [2.2, 6.95, 39.19], [3.13, 5.1, 39.19], [3.13, 5.1, 37.1], [2.2, 6.95, 37.12], [2.2, 6.95, 35.0], [3.13, 5.11, 35.03], [3.12, 5.09, 32.86], [2.2, 6.94, 33.0], [-1.48, 5.1, 43.36], [-0.57, 3.26, 43.44], [-0.56, 3.26, 41.28], [-1.48, 5.1, 41.28], [-1.48, 5.1, 39.19], [-0.56, 3.26, 39.19], [-0.56, 3.26, 37.11], [-1.48, 5.1, 37.12], [-1.49, 5.1, 35.04], [-0.57, 3.25, 35.04], [-0.57, 3.27, 33.0], [-1.48, 5.11, 33.09], [1.28, 4.18, 43.36], [2.2, 2.34, 43.44], [2.2, 2.34, 41.28], [1.28, 4.18, 41.28], [1.28, 4.18, 39.19], [2.2, 2.34, 39.19], [2.2, 2.34, 37.1], [1.28, 4.18, 37.12], [1.3, 4.19, 35.02], [2.2, 2.34, 35.04], [2.2, 2.34, 33.0], [1.27, 4.17, 33.05], [0.36, 1.42, 43.36], [-3.33, 4.18, 43.44], [-3.33, 4.18, 41.28], [0.36, 1.42, 41.28], [0.36, 1.42, 39.19], [-3.33, 4.18, 39.19], [-3.33, 4.18, 37.1], [0.36, 1.41, 37.12], [0.35, 1.4, 35.0], [-3.33, 4.18, 35.03], [-3.31, 4.19, 32.87], [0.35, 1.43, 32.98]], "relaxed_positions_A": [[0.0, 0.0, 6.96], [0.0, 6.58, 7.06], [-0.0, 2.63, 7.07], [-2.3, 6.91, 8.76], [2.3, 6.9, 8.77], [2.32, 4.6, 10.4], [-2.32, 4.6, 10.4], [0.0, 0.0, 12.05], [0.0, 4.61, 12.05], [0.0, 6.91, 13.69], [0.0, 2.3, 13.69], [-2.3, 6.91, 15.32], [2.3, 6.91, 15.32], [2.3, 4.61, 16.96], [-2.3, 4.61, 16.96], [0.0, 0.0, 18.6], [0.0, 4.61, 18.6], [0.0, 6.91, 20.25], [0.0, 2.3, 20.25], [-2.3, 6.91, 21.88], [2.3, 6.91, 21.88], [2.3, 4.61, 23.51], [-2.3, 4.61, 23.51], [0.0, 0.0, 25.16], [0.0, 4.61, 25.16], [-0.13, 6.86, 26.81], [0.06, 2.31, 26.78], [2.18, 2.21, 28.67], [-2.31, 2.19, 28.24], [2.88, 4.61, 29.97], [-2.7, 4.32, 30.05], [0.04, 5.74, 30.24], [-0.56, 7.9, 43.39], [0.35, 6.05, 43.47], [0.36, 6.05, 41.31], [-0.56, 7.89, 41.3], [-0.56, 7.89, 39.22], [0.36, 6.05, 39.22], [0.36, 6.06, 37.12], [-0.56, 7.9, 37.13], [-0.54, 7.92, 35.01], [0.36, 6.06, 35.05], [0.36, 6.07, 32.95], [-0.55, 7.9, 33.02], [2.2, 6.97, 43.39], [3.12, 5.13, 43.47], [3.12, 5.13, 41.31], [2.2, 6.97, 41.3], [2.2, 6.97, 39.22], [3.12, 5.13, 39.22], [3.13, 5.13, 37.12], [2.2, 6.97, 37.14], [2.2, 6.97, 35.0], [3.13, 5.13, 35.02], [3.12, 5.11, 32.83], [2.21, 6.97, 33.01], [-1.48, 5.13, 43.39], [-0.57, 3.29, 43.47], [-0.56, 3.29, 41.31], [-1.48, 5.13, 41.3], [-1.48, 5.13, 39.22], [-0.56, 3.29, 39.22], [-0.56, 3.28, 37.12], [-1.48, 5.13, 37.13], [-1.5, 5.13, 35.03], [-0.57, 3.27, 35.02], [-0.57, 3.3, 32.96], [-1.48, 5.14, 33.08], [1.28, 4.21, 43.39], [2.2, 2.37, 43.47], [2.2, 2.36, 41.31], [1.28, 4.21, 41.3], [1.28, 4.21, 39.22], [2.2, 2.36, 39.22], [2.2, 2.36, 37.11], [1.28, 4.21, 37.13], [1.29, 4.22, 35.02], [2.19, 2.37, 35.03], [2.21, 2.37, 32.97], [1.27, 4.21, 33.04], [0.36, 1.44, 43.39], [-3.33, 4.21, 43.47], [-3.33, 4.21, 41.31], [0.36, 1.44, 41.3], [0.36, 1.44, 39.22], [-3.33, 4.21, 39.22], [-3.33, 4.21, 37.12], [0.36, 1.44, 37.14], [0.35, 1.42, 34.99], [-3.33, 4.21, 35.03], [-3.3, 4.22, 32.82], [0.36, 1.45, 32.95]], "largest_force_eV_per_A": 0.059}, "notes_on_the_results": {"known_limit": "Against measurements of liquid metals on crystals with a gap, this method's works of separation did worse than predicting no change. They are those of ideal, clean faces, and can be many times the measured ones, above all on diamond, SiC and nitrides. ", "warnings": ["HgCdTe₂'s bare levels, and so the dipole, are those of its partly filled plane, and may be far from a real surface's. So may the line-up, where the crystals hardly bond.", "The Fermi level has reached r²SCAN's own conduction band, whose carriers hold it back, so the barriers are less sure. The edges are read just behind the relaxed atoms.", "A negative barrier's size isn't reliable, since the edges were corrected after the charge had settled, and the k-mesh misses the band's extremum. It means that there is little or no barrier, and that the other is about the gap.", "The joined cell has rearranged, moving an atom of Hg in HgCdTe₂ by 1.9 Å, and another search could end elsewhere.", "Alone, the slab of HgCdTe₂ has rearranged, moving an atom of Hg by 1.5 Å. Its bare levels are that slab's, and the work is measured against it."]}, "run_times": ["structure search with the learned potential PET-MAD and D3 (92 atoms): 160 s on 16 vCPUs (AMD EPYC).", "r²SCAN+rVV10 potentials and edges of a bulk crystal in our DFT code (4 atoms): 4 s on 16 vCPUs (AMD EPYC).", "HSE06 band edges of a bulk crystal in our DFT code (4 atoms): 8 s on 16 vCPUs (AMD EPYC).", "r²SCAN+rVV10 relaxation of a slab in our DFT code, 5 runs (32 to 92 atoms): 57 to 469 s each on 16 vCPUs (AMD EPYC, Intel Xeon).", "r²SCAN+rVV10 single point of a slab in our DFT code, 5 runs (32 to 92 atoms): 19 to 245 s each on 16 vCPUs (AMD EPYC)."]}